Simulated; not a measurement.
{"formula": "Ba8Rh3RuO16", "space_group": "I4/mmm", "property": "orbital make-up of the electronic states", "method": {"name": "r²SCAN, with Löwdin's projections of the states", "program": "our DFT code", "known_error": "In our tests on 61 crystals, our DFT code and VASP agreed within 0.05 eV on a centre and 1 point on a share nine times in ten, but another choice of orbitals often changes a share by 10 to 60% of itself, and typically moves a centre by 0.1 eV, or by 0.3 for an early metal's d and 0.7 for a metal's p."}, "notes": ["Our DFT code projects the states on free atoms' orbitals, made orthogonal by Löwdin's method, and our own script averages over energy, so counts and shares are approximate.", "A shell's centre is the mean energy of the middle 80% of its filled states, over all its element's atoms, and its marks are the means around their 10% and 90% points. Its count includes its share of the bonds, so a formally empty shell has one too.", "What a shell has below the lowest energy that is counted, as in the 2s bands of N, O and F, is left out, so its count can be short.", "Energies are from the Fermi level, and states are counted down to −12 eV, or −17 for Ba 5p. A shell may have gaps between its marks, so its centre is a mean and needn't be a level. Weight in a distant band can pull a mark far out, and the centre too.", "Densities of states are of both spins, and are converged to about 5%, except beside narrow peaks and in dips. Those at the Fermi level are averaged over about 0.1 eV, so beside a steep edge they take in its tail.", "The rest of the states lies in shells that aren't named, such as most elements' outer s, or in no orbital, as between the atoms. Most metals' empty p shells aren't projected on, so their neighbours' counts and shares take in part of that weight.", "The empty d shell of Ba is projected on for the shares, and not for the counts.", "The d shell of Ba is wide enough to take in part of the neighbours' states, so its weight at the Fermi level can be too high.", "These states are calculated without spin–orbit coupling, which would split Ba 5p.", "The remaining notes are on the crystal's structure and ground state.", "Without a U, r²SCAN can turn an insulating oxide or halide with moments into a metal.", "The ground state leaves out spin–orbit coupling, which is strong on Rh and Ru, and can change or remove the moments, and with them the order and any gap.", "r²SCAN can give a metal moments that are too large, or that the real one lacks, and can choose the wrong order."], "caution": "The crystal's structure or ground state is in some doubt; see the notes after the results.", "structure": {"cell": {"a": 5.667, "c": 26.669}, "sites": [["Ba", "4e", 0, 0, 0.1779], ["Ba", "4e", 0, 0, 0.3211], ["Ba", "8g", 0, 0.5, 0.0728], ["Rh", "2a", 0, 0, 0], ["Rh", "4d", 0, 0.5, 0.25], ["Ru", "2b", 0, 0, 0.5], ["O", "4e", 0, 0, 0.0779], ["O", "4e", 0, 0, 0.4251], ["O", "8f", 0.25, 0.25, 0.25], ["O", "8g", 0, 0.5, 0.173], ["O", "8h", 0.255, 0.255, 0]], "relaxed_in": "r²SCAN", "starting_structure": "a guess, made by putting other elements into another crystal's structure, and relaxing or resizing it with learned potentials"}, "values": {"filled_shells": {"Ba 5p": {"electrons_per_atom": 5.9, "centre_eV": -11.56, "lower_mark_eV": -12.0, "upper_mark_eV": -10.2}, "Rh 4d": {"electrons_per_atom": 7.1, "centre_eV": -3.26, "lower_mark_eV": -6.1, "upper_mark_eV": -0.3}, "Ru 4d": {"electrons_per_atom": 5.7, "centre_eV": -4.55, "lower_mark_eV": -6.8, "upper_mark_eV": -0.8}, "O 2p": {"electrons_per_atom": 5.1, "centre_eV": -2.96, "lower_mark_eV": -5.8, "upper_mark_eV": -1.0}}, "states_at_the_fermi_level_per_eV_per_atom": 0.28, "mean_states_per_eV_per_atom_in_ranges_from_the_fermi_level": {"−1.5 to 0 eV": 0.52, "−0.3 to 0 eV": 0.46, "0 to 0.3 eV": 0.21, "0 to 1.5 eV": 0.2}, "shares_at_the_fermi_level_percent": {"Rh 4d": 50, "O 2p": 40, "Ba 5d": 4, "Ru 4d": 3, "the rest": 4}, "states_at_the_fermi_level_per_eV_per_atom_of_its_element": {"Ba 5d": 0.037, "Rh 4d": 1.3, "Ru 4d": 0.24, "O 2p": 0.2}}, "ground_state": {"method": "r²SCAN", "program": "our DFT code", "energy_above_hull_meV_per_atom": 0, "magnetic_order": "ferromagnetic", "kind_of_order_is_decided_in_this_method": false}, "notes_on_the_results": {"notes": ["Within 1.5 eV of the Fermi level the density of states, per eV and atom and averaged over about 0.1 eV, is highest (1.04) at the lower end of that range. Within 1.5 eV of the Fermi level it is lowest (0.095) at +1.45 eV.", "The remaining notes are on the crystal's structure and ground state.", "The magnetic order is undecided, since the lowest states are too close to rank with confidence."]}, "run_times": {"this_property": ["Our DFT code, r²SCAN single point with density of states, 4 runs (28 atoms, 12×12×12 k-mesh for the density of states, spin-polarised): from 3.2 min (7×7×7 k-mesh) to 4.9 min (10×10×10 k-mesh) on 16 vCPUs (AMD EPYC), summing to 17 min.", "Of these, the runs added for the analysis of the shells (methods run: r²SCAN) used 2.5 vCPU-hours.", "Of these, the runs added for the analysis of the Fermi level (methods run: r²SCAN) used 1.9 vCPU-hours.", "A calculation may also rest on runs that weren't added for it."]}}